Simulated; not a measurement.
{"reaction": "Ru(cyclo[CHCHCHCHN])(EtCp) + Si(OH)(OSiH3)3 → Ru(EtCp)(OH) + Si(OSiH3)3(cyclo[NCHCHCHCH])", "site": "Si(OH)(OSiH3)3 stands for a lone silanol. The surface is silica.", "what": "Exchange. It breaks Ru–N and Si–O, and makes Ru–O and Si–N.", "abbreviations": {"EtCp": "ethylcyclopentadienyl, C7H9"}, "about": "In area-selective deposition, unwanted growth often starts at a few sites or flaws of the surface that should stay bare. This is one first reaction at such a site, of a precursor, a fragment of one, an inhibitor, a co-reactant or a by-product. The second reactant is a small molecule that stands for one site of a surface, and its other groups only cap the bonds that would go on into the solid. It's free in the gas, so it lacks the solid's stiffness, crowding and neighbouring sites, and a cap that bends round and binds can set a value or a trend. Each molecule is taken as a monomer, though some dimerise, as many of Al's do. The entropies and rates are those of two free molecules, so they don't give a chance of sticking to a surface. The reaction was listed by rule, so the same pair may react faster in another way, and its molecules may never have been made. A complex may be held by a cap, and needn't be the lowest. Formulas show which atoms were joined at the start, and no multiple bonds.", "method": {"program": "PySCF 2.15.1, in Gaussian basis sets with density fitting. Elements beyond Kr have scalar-relativistic core potentials, and lighter ones no relativity.", "search": "The learned potential OrbMol-v2 searched each molecule's shapes, conformers and spins. It sought the path from random guesses with the bonds half made, and by drawing the free molecules together, and followed each saddle down on both sides. Isomers of one complex are taken to interconvert freely.", "structures": "The lowest few forms of each molecule and the lowest path's saddles were relaxed in ωB97X-D3(BJ), in def2-TZVP with def2-SVP on C and H. So were that path's intermediates, and the reactants' complex and the deepest one where the potential binds them by over 34 kJ/mol, in one whole spin. That functional also gave the harmonic vibrations (by finite differences), the dipoles, the Mayer bond orders and the Hirshfeld charges, whose free atoms are spherical, spin-restricted Hartree–Fock ones.", "energies": "Single points on those structures in def2-TZVPD, with no counterpoise correction. ωB97M-V is the main method, and each molecule has the spin that is lowest in it. Open shells are unrestricted, and so is a singlet saddle, pair's complex or molecule with a partly filled d shell, where ωB97X-D3(BJ) finds that lower. Those states were tested for stability only in that functional, from which the others start. The d⁰ molecules of Cr, Ru and Os were tested too, unless a doubt says otherwise, but are taken as open shells only where all four functionals prefer that by 8 kJ/mol or more, since exact exchange favours it. Other singlet molecules are restricted and untested. r²SCAN has no exact exchange, and usually puts barriers too low. Spin–orbit coupling is left out, but for the levels of free O, OH and halogen atoms, which are from separate first-order PBE0 runs in our DFT code.", "thermal_terms": "Ideal gases at 1 bar, of rigid rotors with unscaled harmonic vibrations, each in one conformer. The entropy of modes under about 100 cm⁻¹ is damped by Grimme's formula. All the methods share these terms.", "rates": "Transition-state theory from the free reactants over each saddle, with Eckart's tunnelling. That is in series with their meeting, as hard spheres 5 Å across, and with the products' parting, by detailed balance with such a meeting (or for a single product, with its falling apart at kT/h). They're forward rates, in the limit of high pressure, with any complex in a steady state. An error of 10 kJ/mol changes one eightfold at 300 °C. The shared entropies' error can be tenfold too, and isn't in the spread."}, "known_errors": ["Against measurements on small molecules, ωB97M-V missed three of our five marks. Its reaction enthalpies are off by 7 kJ/mol on average (8%) in 27 cases with no transition metal, which passed, and by 20 (24%) in 14 with one, which missed. Its 16 rates of abstraction are off threefold on average, which passed. Its 12 other rates are off twentyfold, and their changes between like cases by 106%, which missed. The worst are its only two of transition metals: Ti(NMe2)4 with NH3 is ten million times too slow, for no known reason, and Fe(CO)4 with H2, which changes spin, 20,000 times too fast. Its 20 activation energies are off by 7 kJ/mol (42%), which missed. In that order CCSD(T), which lacks that Ti case, is off by 6%, 16%, elevenfold, eightfold and 21%. Four more cases have no calculated rate. Nearly all the rates are of silanes and germanes, and none is of Mo, W, Ru, Rh or Ir, nor of an exchange between centres, a silylation, an addition to an oxo or a transfer of O.", "In 47 random cases with a rate, most of them small, a separate search from other random starts gave one over ten times higher in 1 (2%), by 300,000 times, and over ten times lower in 2.", "DFT refines only the potential's lowest saddle for a stage, unless that fails. ", "No site's model was checked against a measurement on a surface. So a small difference between two sites may be chance."], "molecules": {"Ru(cyclo[CHCHCHCHN])(EtCp)": {"spin": "singlet", "reacting_bonds": ["Ru–N 2.18 Å, order 0.42"], "charges_e": ["Ru +0.31"], "dipole_D": 1.69, "symmetry_number": 1}, "Si(OH)(OSiH3)3": {"spin": "singlet", "reacting_bonds": ["Si–O 1.63 Å, order 1.34"], "charges_e": ["Si +0.61"], "dipole_D": 0.85, "symmetry_number": 1}, "Ru(EtCp)(OH)": {"spin": "singlet", "reacting_bonds": ["Ru–O 1.88 Å, order 0.84"], "charges_e": ["Ru +0.35"], "dipole_D": 1.95, "symmetry_number": 1}, "Si(OSiH3)3(cyclo[NCHCHCHCH])": {"spin": "singlet", "reacting_bonds": ["Si–N 1.74 Å, order 1.03"], "charges_e": ["Si +0.61"], "dipole_D": 0.4, "symmetry_number": 1}}, "reaction_enthalpy_at_298_K_kJ_mol": {"ωB97M-V": 220.4, "PW6B95-D3(BJ)": 220.4, "PBE0-D3(BJ)": 212.8, "r²SCAN-D4": 203.8, "range": "16.6 kJ/mol, 8% of their mean size", "signs": "agree"}, "of_which_zero_point_kJ_mol": -2.6, "reaction_entropy_at_298_K_J_mol_K": 17.8, "ωB97M-V_reaction_free_energy_at_1_bar_kJ_mol": {"100 °C": 214.3, "200 °C": 213.3, "300 °C": 212.4, "400 °C": 211.6}, "rates": {"°C": [100, 200, 300, 400], "log10_rate_constant_cm3_per_molecule_and_s": {"ωB97M-V": [-39.7, -33.2, -28.9, -26.0], "PW6B95-D3(BJ)": [-39.7, -33.2, -28.9, -26.0], "PBE0-D3(BJ)": [-38.6, -32.3, -28.2, -25.4], "r²SCAN-D4": [-37.4, -31.3, -27.4, -24.7], "range": [2.3, 1.9, 1.5, 1.3]}, "ωB97M-V_log10_chance_per_collision": [-30.0, -23.5, -19.4, -16.4], "ωB97M-V_limited_at_300_°C_by": "the products' parting, so this is only a ceiling, and the need to line up can make the real rate far lower", "ωB97M-V_tunnelling_factor_at_the_highest_saddle": [1.0, 1.0, 1.0, 1.0]}, "run_times": ["search over shapes, conformers and spins, with the learned potential OrbMol-v2, 2 runs (25 to 26 atoms): 154 to 200 s each on 16 vCPUs (AMD EPYC).", "ωB97X-D3(BJ) relaxations and vibrations, and single points in four functionals, in PySCF (26 atoms): 8,035 s on 8 vCPUs (AMD EPYC).", "search over shapes, conformers and spins, with the learned potential OrbMol-v2, 2 runs (18 to 19 atoms): 70 to 164 s each on 4 vCPUs (AMD EPYC).", "ωB97X-D3(BJ) relaxations and vibrations, and single points in four functionals, in PySCF, 3 runs (18 to 25 atoms): 841 to 5,003 s each on 16 vCPUs (AMD EPYC, Intel Xeon).", "search for a reaction's path, with the learned potential OrbMol-v2 (44 atoms): 4,249 s on 16 vCPUs (AMD EPYC).", "ωB97X-D3(BJ) saddle search and vibrations, and single points in four functionals, in PySCF (44 atoms): 28,534 s on 32 vCPUs (AMD EPYC).", "ωB97X-D3(BJ) relaxation of a complex, its vibrations, and single points in four functionals, in PySCF (44 atoms): 31,044 s on 32 vCPUs (AMD EPYC)."]}